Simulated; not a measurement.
{"material": "Pnma Sr₂Si(100) on P6₃/mmc CaIn₂P₂(0001)", "family": "junctions of semiconductors and insulators", "design": {"substrate": "CaIn2P2", "film": "Sr2Si", "fit": 1}, "method": "One abrupt interface between two stoichiometric slabs in vacuum, at 0 K, with the film strained to the substrate. Indices are on the axes of each space group's standard setting. Each crystal was relaxed beforehand in r²SCAN+rVV10 in VASP. The learned potential PET-MAD ranked its faces and endings, and with D3 chose the arrangement, and but for magnetic metals and some other magnets set the film's thinning and inner displacements and each slab's far face, which DFT holds as they are. r²SCAN+rVV10 in our DFT code (PAW, 480 eV, dipole correction) relaxed up to 6 Å on each side of the interface, and the same atoms of each slab alone, for up to three pairs of endings. The values are those of the pair with the highest work of separation less the cost of its two cuts, which is the potential's less what the bare slabs gain in DFT. Band edges are those of the unstrained bulk crystals in HSE06, plus any spin–orbit shift from r²SCAN in VASP, lined up by the atoms' potentials in each slab's middle, and followed to the interface along any field there.", "check_against_measurements": {"summary": "The valence offsets were compared with published measurements on 103 pairs, whatever face was measured, and the conduction offsets on 40, many of them derived from measured gaps. They were 0.91 and 0.93 eV off (root mean square). Half of the valence offsets were within 0.38 eV, but 19 missed by over 1 eV, and the worst by 3.9 eV. Sorted afterwards, those with a face that is said to be made neutral by a partly filled plane, or with a warning of a field, did no better than predicting no change, and those with a gap of over 6 eV were about 1.2 eV off. The work and the dipole are unchecked. About a fifth of the library was added after this comparison: most of its magnets, ordered alloys and semimetals, every crystal of over 24 atoms, and those with Pr, Nd or a noble gas.", "properties": {"valence offset": {"bar": "missed, with a mean error in a change of 0.92 eV, against a bar of 0.35 and 1.76 for predicting no change", "least_change_taken_as_resolved": "0.95 eV"}, "conduction offset": {"bar": "missed, with a mean error in a change of 0.70 eV, against a bar of 0.35 and 1.42 for predicting no change", "least_change_taken_as_resolved": "0.95 eV"}}}, "warnings": ["Nothing tests how far the two crystals would react in time, or whether this interface could be grown. Other faces, endings or oxygen contents can give very different values."], "caution": "Some of these results are doubtful; see the notes after them.", "substrate": {"formula": "CaIn2P2", "space_group": "P6_3/mmc", "lattice_lengths_A": [4.036, 4.036, 17.422], "face": "(0001)", "cells_in_the_ending": 1, "outer_planes_before_relaxing": "In, P at 1.2 Å, Ca at 3.0 Å", "on_the_relaxed_bare_face": "each element's outermost atom lies at a depth of 0.0 Å for In, 1.6 Å for P and 3.5 Å for Ca", "hse06_gap_eV": 1.14, "r2scan_rvv10_gap_without_spin_orbit_coupling_eV": 0.86, "spin_orbit_coupling_included": true, "bare_ionisation_energy_eV": 4.46, "bare_electron_affinity_eV": 3.32}, "film": {"formula": "Sr2Si", "space_group": "Pnma", "lattice_lengths_A": [8.091, 5.12, 9.56], "face": "(100)", "cells_in_the_ending": 1, "outer_planes_before_relaxing": "Sr, Sr at 1.1 Å, Si₂ at 1.9 Å, Sr at 2.7 Å", "on_the_relaxed_bare_face": "each element's outermost atom lies at a depth of 0.0 Å for Sr and 1.2 Å for Si", "note": "The lattice lengths are the unstrained crystal's, and the bare levels the strained film's.", "hse06_gap_eV": 0.79, "r2scan_rvv10_gap_without_spin_orbit_coupling_eV": 0.59, "spin_orbit_coupling_included": true, "bare_ionisation_energy_eV": 2.49, "bare_electron_affinity_eV": 1.69}, "fit": "2 cells of Sr₂Si(100) on 7 of CaIn₂P₂(0001), with [010] along [5-4-10], in 98.7 Å² and 177 atoms; the film is strained by +4.3% and −3.3% in the plane and +0.0% along its normal", "values": {"valence_offset_eV": -0.52, "conduction_offset_eV": -0.87, "work_of_separation_J_per_m2": 1.59, "shortest_distance_across_A": 2.49, "interface_dipole_eV": -2.5, "alignment": "staggered (type II), with the lower conduction edge in Sr₂Si and the higher valence edge in CaIn₂P₂"}, "standard_errors": {}, "definitions": {"valence_offset_eV": "The film's valence edge less the substrate's.", "conduction_offset_eV": "The film's conduction edge less the substrate's.", "work_of_separation_J_per_m2": "The energy to part the interface into two relaxed slabs, with the film still strained.", "shortest_distance_across_A": "The shortest distance between an atom of the substrate and one of the film.", "interface_dipole_eV": "How far joining raises the film's levels against the substrate's, from where a common vacuum level puts them."}, "search": ["the learned potential PET-MAD, with D3's dispersion, relaxed 32 placings, and has a work of separation of 1.56 J/m² for this one", "CaIn₂P₂ ends, before relaxing and in one cell of its face, in In, P at 1.2 Å, Ca at 3.0 Å", "Sr₂Si ends, before relaxing and in one cell of its face, in Sr, Sr at 1.1 Å, Si₂ at 1.9 Å, Sr at 2.7 Å"], "other_endings": [], "bonding": "shortest distance across 2.49 Å (Si–In, the film's atom first); contacts within 1.17 times their covalent radii and 0.7 Å of both atoms' shortest: Si–In 3.0 per nm² at 2.49–2.83 Å, Sr–P 6.1 per nm² at 2.97–3.35 Å, Sr–In 11.1 per nm² at 3.16–3.90 Å", "structure": {"cell_A": [[-2.018, 10.485, 0.0], [-8.071, -6.99, 0.0], [0.0, 0.0, 64.0]], "symbols": "In P Ca P In In P Ca P In In P Ca P In In P Ca P In In P Ca P In In P Ca P In In P Ca P In In P Ca P In In P Ca P In In P Ca P In In P Ca P In In P Ca P In In P Ca P In In P Ca P In In P Ca P In In P Ca P In In P Ca P In In P Ca P In In P Ca P In In P Ca P In In P Ca P In Sr Sr Si Si Sr Sr Sr Sr Si Si Sr Sr Sr Sr Si Si Sr Sr Sr Sr Si Si Sr Sr Sr Sr Si Si Sr Sr Sr Sr Si Si Sr Sr Sr Sr Si Si Sr Sr Sr Sr Si Si Sr Sr Sr Sr Si Si Sr Sr Sr Sr Si Si Sr Sr Sr Sr Si Si Sr Sr Sr Sr Si Si Sr Sr", "substrate_atoms": 105, "positions_from_the_learned_potential_A": [[-4.04, -2.33, 7.78], [-6.05, -1.16, 9.03], [-6.05, -3.49, 10.76], [-4.04, -2.33, 12.58], [-6.05, -1.16, 13.75], [-6.05, -1.16, 16.53], [-4.04, -2.33, 17.71], [-6.05, -3.49, 19.5], [-6.05, -1.16, 21.29], [-4.04, -2.33, 22.47], [-4.04, -2.33, 25.25], [-6.05, -1.16, 26.42], [-6.06, -3.52, 28.14], [-4.05, -2.48, 29.92], [-6.1, -1.32, 30.82], [-6.05, 1.16, 7.78], [-8.07, 2.33, 9.03], [-8.07, 0.0, 10.76], [-6.05, 1.16, 12.58], [-8.07, 2.33, 13.75], [-8.07, 2.33, 16.53], [-6.05, 1.16, 17.71], [-8.07, 0.0, 19.5], [-8.07, 2.33, 21.29], [-6.05, 1.16, 22.47], [-6.05, 1.16, 25.25], [-8.07, 2.33, 26.42], [-8.1, 0.07, 28.19], [-6.1, 1.21, 30.27], [-8.44, 2.24, 31.36], [-2.02, 1.16, 7.78], [-4.03, 2.33, 9.03], [-4.03, 0.0, 10.76], [-2.02, 1.16, 12.58], [-4.04, 2.33, 13.75], [-4.04, 2.33, 16.53], [-2.02, 1.16, 17.71], [-4.04, 0.0, 19.5], [-4.04, 2.33, 21.29], [-2.02, 1.16, 22.47], [-2.02, 1.16, 25.25], [-4.04, 2.33, 26.42], [-3.99, 0.01, 28.3], [-1.96, 1.15, 30.08], [-3.9, 2.56, 31.4], [-4.04, 4.66, 7.78], [-6.05, 5.83, 9.03], [-6.05, 3.5, 10.76], [-4.04, 4.66, 12.58], [-6.05, 5.82, 13.75], [-6.05, 5.82, 16.53], [-4.04, 4.66, 17.71], [-6.05, 3.49, 19.5], [-6.05, 5.82, 21.29], [-4.04, 4.66, 22.47], [-4.04, 4.66, 25.25], [-6.05, 5.82, 26.42], [-6.04, 3.49, 28.3], [-4.04, 4.69, 29.91], [-5.76, 5.83, 31.45], [-8.07, 4.66, 7.78], [-8.07, -4.66, 9.03], [-8.07, -6.99, 10.76], [-8.07, 4.66, 12.58], [-8.07, -4.66, 13.75], [-8.07, -4.66, 16.53], [-8.07, 4.66, 17.71], [0.0, 0.0, 19.5], [-8.07, -4.66, 21.29], [-8.07, 4.66, 22.47], [-8.07, 4.66, 25.25], [-8.07, -4.66, 26.42], [-8.06, -6.98, 28.28], [-7.9, 4.6, 30.35], [-7.94, -4.43, 30.95], [-8.07, -2.33, 7.78], [-2.02, 5.83, 9.03], [-2.02, 3.5, 10.76], [-8.07, -2.33, 12.58], [-2.02, 5.82, 13.75], [-2.02, 5.82, 16.53], [-8.07, -2.33, 17.71], [-2.02, 3.49, 19.5], [-2.02, 5.82, 21.29], [-8.07, -2.33, 22.47], [-8.07, -2.33, 25.25], [-2.02, 5.82, 26.42], [-2.08, 3.48, 28.22], [-8.15, -2.26, 29.67], [-7.11, -2.53, 33.15], [-2.02, 8.15, 7.78], [-2.02, -1.16, 9.03], [-4.03, 6.99, 10.76], [-2.02, 8.15, 12.58], [-2.02, -1.16, 13.75], [-2.02, -1.16, 16.53], [-2.02, 8.15, 17.71], [-4.04, 6.99, 19.5], [-2.02, -1.16, 21.29], [-2.02, 8.15, 22.47], [-2.02, 8.15, 25.25], [-2.02, -1.16, 26.42], [-4.01, 6.96, 28.2], [-2.07, 8.15, 29.84], [-2.07, -1.41, 31.28], [-5.69, 2.71, 56.22], [-9.49, 1.98, 55.66], [-7.0, -0.25, 54.97], [-4.12, 8.46, 54.47], [-3.99, 0.33, 53.88], [-1.43, 6.25, 52.86], [-6.79, 2.5, 52.54], [-4.14, 8.45, 51.34], [-4.2, 0.28, 50.68], [-9.24, 2.03, 50.57], [-7.17, -0.28, 49.85], [-2.74, 6.0, 48.74], [-5.49, 2.76, 48.46], [-9.14, 2.06, 47.35], [-7.06, -0.25, 46.63], [-4.04, 8.49, 46.52], [-4.09, 0.31, 45.8], [-1.46, 6.25, 44.69], [-6.77, 2.5, 44.42], [-4.14, 8.46, 43.31], [-4.2, 0.28, 42.58], [-9.24, 2.03, 42.48], [-7.17, -0.28, 41.75], [-2.74, 6.0, 40.64], [-5.49, 2.76, 40.37], [-9.14, 2.06, 39.26], [-7.06, -0.25, 38.54], [-4.04, 8.49, 38.43], [-4.07, 0.33, 38.04], [-9.26, -0.7, 36.27], [-6.72, 2.38, 36.54], [-4.1, 8.39, 34.76], [-3.86, 0.31, 35.13], [-9.0, 1.87, 34.07], [-6.08, 0.84, 33.28], [-2.08, 5.91, 31.82], [-4.68, -2.54, 56.22], [-8.48, -3.26, 55.66], [-8.0, 4.99, 54.97], [-3.11, 3.21, 54.47], [-5.0, 5.57, 53.88], [-0.43, 1.01, 52.86], [-5.78, -2.74, 52.54], [-3.13, 3.21, 51.34], [-5.21, 5.52, 50.68], [-8.23, -3.22, 50.57], [-8.17, 4.96, 49.85], [-1.73, 0.76, 48.74], [-4.49, -2.48, 48.46], [-8.13, -3.19, 47.35], [-8.07, 4.99, 46.63], [-3.03, 3.24, 46.52], [-5.1, 5.55, 45.8], [-0.45, 1.01, 44.69], [-5.76, -2.74, 44.42], [-3.13, 3.21, 43.31], [-5.21, 5.52, 42.58], [-8.23, -3.22, 42.48], [-8.17, 4.96, 41.75], [-1.73, 0.76, 40.64], [-4.49, -2.48, 40.37], [-8.13, -3.19, 39.26], [-8.07, 4.99, 38.54], [-3.03, 3.24, 38.43], [-5.08, 5.61, 37.61], [-0.71, 0.94, 36.82], [-5.59, -2.45, 36.34], [-3.34, 3.29, 35.1], [-5.2, 5.6, 34.19], [-8.3, -3.51, 35.12], [-8.06, 4.82, 33.75], [-1.57, 1.06, 33.16]], "relaxed_positions_A": [[-4.04, -2.33, 7.78], [-6.05, -1.16, 9.03], [-6.05, -3.49, 10.76], [-4.04, -2.33, 12.58], [-6.05, -1.16, 13.75], [-6.05, -1.16, 16.53], [-4.04, -2.33, 17.71], [-6.05, -3.49, 19.5], [-6.05, -1.16, 21.29], [-4.04, -2.33, 22.47], [-4.04, -2.33, 25.25], [-6.05, -1.16, 26.42], [-6.05, -3.52, 28.15], [-4.03, -2.47, 29.96], [-6.11, -1.35, 30.88], [-6.05, 1.16, 7.78], [-8.07, 2.33, 9.03], [-8.07, 0.0, 10.76], [-6.05, 1.16, 12.58], [-8.07, 2.33, 13.75], [-8.07, 2.33, 16.53], [-6.05, 1.16, 17.71], [-8.07, 0.0, 19.5], [-8.07, 2.33, 21.29], [-6.05, 1.16, 22.47], [-6.05, 1.16, 25.25], [-8.07, 2.33, 26.42], [-8.09, 0.05, 28.17], [-6.08, 1.19, 30.28], [-8.4, 2.23, 31.35], [-2.02, 1.16, 7.78], [-4.03, 2.33, 9.03], [-4.03, 0.0, 10.76], [-2.02, 1.16, 12.58], [-4.04, 2.33, 13.75], [-4.04, 2.33, 16.53], [-2.02, 1.16, 17.71], [-4.04, 0.0, 19.5], [-4.04, 2.33, 21.29], [-2.02, 1.16, 22.47], [-2.02, 1.16, 25.25], [-4.04, 2.33, 26.42], [-4.01, 0.0, 28.28], [-1.97, 1.17, 30.07], [-3.93, 2.55, 31.36], [-4.04, 4.66, 7.78], [-6.05, 5.83, 9.03], [-6.05, 3.5, 10.76], [-4.04, 4.66, 12.58], [-6.05, 5.82, 13.75], [-6.05, 5.82, 16.53], [-4.04, 4.66, 17.71], [-6.05, 3.49, 19.5], [-6.05, 5.82, 21.29], [-4.04, 4.66, 22.47], [-4.04, 4.66, 25.25], [-6.05, 5.82, 26.42], [-6.03, 3.48, 28.29], [-4.03, 4.68, 29.93], [-5.73, 5.83, 31.47], [-8.07, 4.66, 7.78], [-8.07, -4.66, 9.03], [-8.07, -6.99, 10.76], [-8.07, 4.66, 12.58], [-8.07, -4.66, 13.75], [-8.07, -4.66, 16.53], [-8.07, 4.66, 17.71], [0.0, 0.0, 19.5], [-8.07, -4.66, 21.29], [-8.07, 4.66, 22.47], [-8.07, 4.66, 25.25], [-8.07, -4.66, 26.42], [-8.07, -6.98, 28.25], [-7.88, 4.61, 30.33], [-7.93, -4.46, 30.92], [-8.07, -2.33, 7.78], [-2.02, 5.83, 9.03], [-2.02, 3.5, 10.76], [-8.07, -2.33, 12.58], [-2.02, 5.82, 13.75], [-2.02, 5.82, 16.53], [-8.07, -2.33, 17.71], [-2.02, 3.49, 19.5], [-2.02, 5.82, 21.29], [-8.07, -2.33, 22.47], [-8.07, -2.33, 25.25], [-2.02, 5.82, 26.42], [-2.06, 3.49, 28.19], [-8.14, -2.27, 29.68], [-7.27, -2.59, 33.16], [-2.02, 8.15, 7.78], [-2.02, -1.16, 9.03], [-4.03, 6.99, 10.76], [-2.02, 8.15, 12.58], [-2.02, -1.16, 13.75], [-2.02, -1.16, 16.53], [-2.02, 8.15, 17.71], [-4.04, 6.99, 19.5], [-2.02, -1.16, 21.29], [-2.02, 8.15, 22.47], [-2.02, 8.15, 25.25], [-2.02, -1.16, 26.42], [-4.02, 6.97, 28.18], [-2.06, 8.16, 29.83], [-2.04, -1.35, 31.23], [-5.7, 2.74, 56.24], [-9.5, 2.01, 55.67], [-7.0, -0.22, 54.99], [-4.13, 8.49, 54.48], [-4.0, 0.36, 53.89], [-1.44, 6.28, 52.88], [-6.8, 2.54, 52.56], [-4.14, 8.48, 51.35], [-4.21, 0.32, 50.69], [-9.25, 2.06, 50.59], [-7.17, -0.25, 49.86], [-2.75, 6.04, 48.75], [-5.5, 2.8, 48.48], [-9.15, 2.09, 47.37], [-7.07, -0.22, 46.65], [-4.05, 8.52, 46.54], [-4.1, 0.34, 45.81], [-1.46, 6.29, 44.71], [-6.78, 2.54, 44.43], [-4.15, 8.49, 43.32], [-4.21, 0.32, 42.6], [-9.25, 2.06, 42.49], [-7.17, -0.25, 41.77], [-2.75, 6.04, 40.66], [-5.5, 2.8, 40.38], [-9.15, 2.09, 39.27], [-7.07, -0.22, 38.55], [-4.05, 8.52, 38.44], [-4.12, 0.36, 38.05], [-9.26, -0.69, 36.31], [-6.75, 2.46, 36.52], [-4.07, 8.37, 34.67], [-3.81, 0.32, 35.15], [-8.98, 1.86, 34.07], [-6.07, 0.81, 33.32], [-2.07, 5.94, 31.8], [-4.69, -2.5, 56.24], [-8.49, -3.23, 55.67], [-8.01, 5.03, 54.99], [-3.12, 3.25, 54.48], [-5.01, 5.6, 53.89], [-0.43, 1.04, 52.88], [-5.79, -2.7, 52.56], [-3.14, 3.24, 51.35], [-5.22, 5.56, 50.69], [-8.24, -3.18, 50.59], [-8.18, 5.0, 49.86], [-1.74, 0.79, 48.75], [-4.49, -2.45, 48.48], [-8.14, -3.15, 47.37], [-8.08, 5.03, 46.65], [-3.04, 3.28, 46.54], [-5.11, 5.58, 45.81], [-0.46, 1.04, 44.71], [-5.77, -2.7, 44.43], [-3.14, 3.25, 43.32], [-5.22, 5.56, 42.6], [-8.24, -3.18, 42.49], [-8.18, 5.0, 41.77], [-1.74, 0.79, 40.66], [-4.49, -2.45, 40.38], [-8.14, -3.15, 39.27], [-8.08, 5.03, 38.55], [-3.04, 3.28, 38.44], [-5.08, 5.65, 37.6], [-0.71, 0.89, 36.84], [-5.56, -2.44, 36.3], [-3.33, 3.34, 35.13], [-5.26, 5.6, 34.26], [-8.29, -3.52, 35.24], [-8.09, 4.81, 33.67], [-1.57, 1.12, 33.18]], "largest_force_eV_per_A": 0.019}, "notes_on_the_results": {"warnings": ["Alone, the slab of CaIn₂P₂ carries a field, by which its bare levels were moved 0.13 eV.", "Alone, the slab of CaIn₂P₂ has states deep in its gap, as a face that isn't fully reconstructed does. Its bare levels, the dipole and the work may therefore be far from a real surface's, and so may the line-up where the crystals hardly bond.", "The joined cell has rearranged, moving an atom of In in CaIn₂P₂ by 3.7 Å and an atom of Sr in Sr₂Si by 1.6 Å, and another search could end elsewhere.", "The crystals have begun to react or mix, and the values include that. These atoms have lost at least half of their shortest bonds to their own crystal, and are bonded to the other: 1 In of CaIn₂P₂ (from P to Si)."]}, "run_times": ["structure search with the learned potential PET-MAD and D3 (177 atoms): 471 s on 16 vCPUs (AMD EPYC).", "r²SCAN+rVV10 potentials and edges of a bulk crystal in our DFT code, 2 runs (10 to 12 atoms): 6 to 14 s each on 16 vCPUs (AMD EPYC, Intel Xeon).", "HSE06 band edges of a bulk crystal in our DFT code, 2 runs (10 to 12 atoms): 10 to 13 s each on 16 vCPUs (AMD EPYC, Intel Xeon).", "r²SCAN+rVV10 relaxation of a slab in our DFT code, 3 runs (72 to 177 atoms): 80 to 599 s each on 16 vCPUs (Intel Xeon).", "r²SCAN+rVV10 single point of a slab in our DFT code, 3 runs (72 to 177 atoms): 55 to 282 s each on 16 vCPUs (AMD EPYC, Intel Xeon)."]}